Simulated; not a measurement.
{"formula": "Ta12P7", "space_group": "P-6", "property": "plasma frequency and Fermi velocity", "method": {"name": "r²SCAN", "program": "The DFT code and BoltzTraP2 26.3.1", "known_error": "In our tests on 28 metals, its plasma frequencies missed the measured ones by 13% in the median and were mostly too high, most of all in the magnets Fe and FeSn, at 1.7 and 2.6 times the measured."}, "notes": ["BoltzTraP2 interpolated the bands from 1647 irreducible k-points. The sums over the Fermi surface are at 300 K, without spin–orbit coupling. The plasma frequency is Drude's, unscreened. All electrons are taken to have one mean free path λ, which isn't calculated. Correlations that make electrons heavier are left out."], "values": {"plasma_frequency_eV": 1.64, "rms_fermi_velocity_1e5_m_per_s": 2.2, "resistivity_times_mean_free_path_1e-16_ohm_m2": 43.2, "lowest_plasma_frequency_eV": 1.42, "highest_plasma_frequency_eV": 2.0, "resistivity_times_mean_free_path_along_best_axis_1e-16_ohm_m2": 30.5, "resistivity_times_mean_free_path_along_worst_axis_1e-16_ohm_m2": 54.5}, "structure": {"cell": {"a": 9.978, "c": 3.411}, "sites": [["Ta", "3j", 0.0146, 0.2668, 0], ["Ta", "3j", 0.1313, 0.6296, 0], ["Ta", "3k", 0.2005, 0.1946, 0.5], ["Ta", "3k", 0.5209, 0.1384, 0.5], ["P", "1a", 0, 0, 0], ["P", "3j", 0.4383, 0.281, 0], ["P", "3k", 0.1701, 0.4665, 0.5]], "relaxed_in": "r²SCAN", "starting_structure": "a guess, made by putting other elements into another crystal's structure, and relaxing or resizing it with learned potentials"}, "ground_state": {"method": "r²SCAN", "program": "dft", "energy_above_hull_meV_per_atom": 47, "magnetic_order": "none"}, "notes_on_the_results": {"notes": ["The plasma frequency is 1.42 eV in the ab plane and 2.00 along c, with a root mean square of 1.64. On their own k-mesh, these sums have 0.33 states per eV and atom at the Fermi level.", "The resistivity times λ is 54.5 × 10⁻¹⁶ Ω m² in the ab plane and 30.5 along c, with a harmonic mean of 43.2."]}, "run_times": {"this_property": ["r²SCAN single point with band energies, 10 runs (19 atoms, 192 k-points): from 25 s (bands at 40 k-points) to 2.3 min (bands at 824 k-points) on 16 vCPUs (Intel Xeon), summing to 12 min.", "BoltzTraP2, band interpolation and Boltzmann transport, 5 runs (19 atoms, 10 bands): from 3 s (40 irreducible k-points) to 17 s (1,647 irreducible k-points) on 4 vCPUs (AMD EPYC), summing to 31 s.", "Together these used 3.4 vCPU-hours."]}}